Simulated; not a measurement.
{"formula": "CmSiS3", "space_group": "P2_1/c", "property": "Bader charges", "method": {"name": "r²SCAN, with Bader's analysis of the density", "program": "our DFT code", "known_error": "In our tests on over 100 crystals, our DFT code's and VASP's mean charges of an element differed by 0.01 e in the median, and by about 0.3 e at most, in perchlorates, where our DFT code's match a calculation with all the electrons."}, "notes": ["A Bader charge is not an oxidation state: in a salt it's usually smaller, and in an alloy it also counts how the atoms share the space.", "Our own script averages the atoms' charges, and gives any maximum of the density on a bond between two like atoms of a non-metal or metalloid to those atoms.", "The values leave out spin–orbit coupling.", "The remaining notes are on the crystal's structure and ground state.", "Nearly all the compounds of Cm from which the hull is built are copies of like elements' compounds, so a missing competing phase is likelier than usual.", "The gap in r²SCAN is typically 20 to 30% too narrow, by our tests.", "With spin–orbit coupling a gap in r²SCAN is usually too narrow, so it needn't be nearer the real one than the gap without.", "r²SCAN can choose the wrong magnetic order, or give one to a crystal that really has none."], "caution": "The crystal's structure or ground state is in some doubt; see the notes after the results.", "structure": {"cell": {"a": 6.568, "b": 7.37, "c": 10.994, "beta": 123.88}, "sites": [["Cm", "4e", 0.2124, 0.1262, 0.253], ["Si", "4e", 0.147, 0.6045, 0.0677], ["S", "4e", 0.0665, 0.1802, 0.9282], ["S", "4e", 0.2871, 0.6868, 0.9434], ["S", "4e", 0.4124, 0.0175, 0.7689]], "relaxed_in": "r²SCAN", "starting_structure": "a guess, made by putting other elements into another crystal's structure, with its cell estimated from like compounds, by learned potentials and a fit to DFT's volumes"}, "values": {"mean_charges_e": {"Cm": 1.93, "Si": 2.02, "S": -1.32}, "mean_basin_volumes_Å3": {"Cm": 19.8, "Si": 8.0, "S": 27.6}}, "ground_state": {"method": "r²SCAN", "program": "our DFT code", "energy_above_hull_meV_per_atom": 20, "magnetic_order": "ferromagnetic", "kind_of_order_is_decided_in_this_method": false}, "notes_on_the_results": {"notes": ["The remaining notes are on the crystal's structure and ground state.", "The magnetic order is undecided, since the lowest states are too close to rank with confidence.", "The gap depends on the order: in r²SCAN and on the same k-points, another state, with opposed spins and no net moment, has a gap that is 0.12 eV wider."]}, "run_times": {"this_property": ["Our DFT code, r²SCAN single point with Bader charges (20 atoms, 96 k-points, spin-polarised): 26 s on 16 vCPUs (AMD EPYC)."]}}